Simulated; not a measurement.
{"property": "local vibrational modes of a defect", "host": "polar orthorhombic HfO₂", "formula": "HfO2", "defect": "Si on a site of Hf paired with an interstitial O", "symbol": "Si_Hf–O_i", "charge": "+2", "space_group_of_the_host": "Pca2_1", "series": ["Local modes of an interstitial O paired with another defect, in polar orthorhombic HfO₂", "Local modes of Si_Hf–O_i in polar orthorhombic HfO₂, by charge", "Local modes of Si_Hf–O_i(+2) across hosts"], "method": "Every value is calculated by DFT, and not measured, in the plane-wave PAW program VASP 6.6.1, and is in the meta-GGA r²SCAN unless it's under another method's name. The cell has 96 sites, on the lattice of r²SCAN in our DFT code, with one mean-value k-point, a cutoff of 500 eV and the PAW files Hf_sv_GW, O_GW_new and Si. Its charge has a uniform background, and its forces no correction for that. Each run began with a rough one in PBEsol, from neutral atoms, whose mismatch in charge can set off a BRMIX warning there. The form and spin that it starts from were the lowest at this charge in HSE06, in a search of many sites, shapes and spins in our DFT code, on an earlier build, in which this charge is stable for some Fermi levels. That leaves out states whose carrier spreads into the host's bands. Such a search misses a lower form in about 4% of cases. r²SCAN relaxed that start, and moved each light atom (Si#2, O#3 and O#1) by ±0.02 Å along three axes. The other force constants began as the perfect supercell's in r²SCAN, with guessed springs for new bonds. Those that a local mode needs were then calculated, by further moves along it, until at least 95% of it lay along calculated moves. That analysis is by our own code. To compare methods, the screened hybrid HSE06 and the GGAs PBEsol and RPBE were each set to relax the defect in that cell, and to move it there along the highest of those modes, up to three (only the highest of a degenerate set), allowing for a small change in their shape. All keep that one lattice. Each method's own would change its values. There is no dispersion term, spin–orbit coupling, temperature or zero-point expansion of the lattice.", "lab_check": "For modes of heavier atoms, r²SCAN passed a check against 45 measured lines in semiconductors, with none in an oxide. It found no mode for one. Its harmonic values of the rest were 2.0% off on average and 9% at worst, and its changes between defects in one host were 8% off, with the right sign in 269 of the 270 that were over 3%. HSE06 was about 2% off, and PBEsol and RPBE 3 to 4% too low. Over both H and heavier atoms, 45 isotope shifts were 4.6% off. Most of the measured lines were read in abstracts, reviews and tables, and no mode in a gap of the host's bands was among them.", "known_error": "In 95 defects in oxides, nitrides and other crystals with wide gaps, a cell of about twice this size changed local modes by 0.5% on average and 2.6% at most, but for one that relaxed otherwise. A 2×2×2 k-mesh changed those of about 120 defects by 0.2% on average and 3% at most. Harder PAW files at 950 eV changed 115 defects' modes by 0.5% on average and 7% at most. Moving every atom changed three defects' by at most 0.2%. A mode near a band's edge can count as local in one cell and not in another, and one can be missed if it's weakly localised, above all in a gap, or if it lies mostly on a displaced neighbour. Under 1,000 cm⁻¹ HSE06's values, which come from its forces, are now and then rough. ", "definitions": "A local mode here lies outside the perfect crystal's phonon bands (over 1% above their top, or in a gap and 2.5% clear of them), and has at least 30% of its kinetic energy on the light atoms and their neighbours. The defect's other atoms may have modes of their own, which are given apart, and only where they were calculated and lie over 2% above the bands. The point group is that of the atoms within about 3 Å of the defect, to 0.05 Å. Modes that it makes degenerate are given as one, at their mean, since the cell's shape and its k-points can split them, and can lower the point group too. Wavenumbers are harmonic unless they're called anharmonic, and are for each element's commonest isotope. Whether a mode shows in infrared absorption or Raman scattering isn't calculated. A light atom's force constants and own wavenumbers are with every other atom held, along its three principal axes, and aren't lines of a spectrum. Its quartiles are those of the wavenumbers among which its kinetic energy along that axis is shared once all atoms move. Inside the host's bands these are rough, since they rest mostly on the perfect crystal's force constants, and are no sharp lines. A small v is a vacancy.", "notes": ["HSE06 has no value for a mode that may mix strongly with others in that method, or that it found unstable."], "structure_in_r²SCAN": {"shape": "One O lies between the sites, with 1 O at 1.46 Å, 1 Si at 1.70 Å and 1 Hf at 2.88 Å. One O lies between the sites, with 1 O at 1.49 Å, 1 Si at 1.90 Å and 2 Hf at 2.17 to 2.37 Å. One Si lies 0.88 Å from a 7-fold site of Hf, with 5 O at 1.66 to 1.90 Å. A 3-fold site of O is empty, 1.52 Å from the O, 1.46 Å from the O and 2.40 Å from the Si.", "point_group": "C1", "atoms_Å": {"O#1": "0.000 0.000 0.000", "Si#2": "0.422 0.745 1.473", "O#3": "1.556 -0.776 1.317", "O#4": "-1.457 -0.083 -0.091", "O#5": "2.520 -0.865 2.443", "O#6": "-0.134 -0.095 2.787", "O#7": "1.724 1.698 1.873", "O#8": "-0.753 1.973 1.759", "Hf#9": "3.209 -1.964 0.577", "Hf#10": "0.717 -1.995 3.169", "Hf#11": "0.625 -1.884 -2.081"}, "largest_force_left_eV/Å": 0.003}, "electrons_in_r²SCAN": {"net_spin_μB": 0, "least_gap_within_one_spin_at_the_k_point_eV": 3.75, "energies_of_other_net_spins_above_it_unrelaxed_eV": {"2 μB": 3.85}}, "top_of_the_host's_phonon_bands_in_r²SCAN": "786 cm⁻¹, from the force constants of a perfect cell of 144 sites. Those lack the long-range field of the longest longitudinal optical waves, which may lie higher, or in a gap. Without that field a gap among the optical bands can also close, and a mode in it then isn't listed.", "local_modes": [{"r²SCAN_wavenumber_cm⁻¹": 949, "degeneracy": 1, "lies": "21% above the host's phonon bands", "motion": "O#1 moves to and fro between O#4 and Si#2, lengthening one distance as it shortens the other: an asymmetric stretch.", "shares_of_its_kinetic_energy": {"O#1": 0.54, "O#4": 0.32, "Si#2": 0.08, "O#3": 0.02}, "moves_for_a_longest_of_1": {"O#1": "0.88 0.17 0.43", "Si#2": "-0.08 -0.14 -0.25", "O#3": "-0.15 0.06 -0.12", "O#4": "-0.76 -0.11 -0.08", "O#5": "0.07 0.02 0.09", "O#6": "-0.01 -0.04 0.06", "O#7": "0.13 0.09 0.05"}, "changes_of_bonds_with_those_moves": {"Si#2–O#6": 0.18, "Si#2–O#7": 0.37, "O#1–Si#2": -0.96, "Si#2–O#8": 0.12, "Si#2–O#3": -0.21, "O#3–O#5": 0.31, "O#3–Hf#9": 0.11, "O#1–O#4": 1.69, "O#1–Hf#11": 0.23}, "isotopes_in_r²SCAN": [{"change": "³⁰Si in place of ²⁸Si at Si#2", "wavenumber_cm⁻¹": 946, "shift_cm⁻¹": -2.3}, {"change": "¹⁸O in place of ¹⁶O at O#3 and O#1", "wavenumber_cm⁻¹": 919, "shift_cm⁻¹": -29.3}, {"change": "¹⁸O in place of ¹⁶O at O#4", "wavenumber_cm⁻¹": 933, "shift_cm⁻¹": -15.8}], "by_method_cm⁻¹": {"r²SCAN": 949, "HSE06": 1044, "PBEsol": 927, "RPBE": 909}, "methods'_range_as_%_of_their_mean": 14.2}, {"r²SCAN_wavenumber_cm⁻¹": 889, "degeneracy": 1, "lies": "13% above the host's phonon bands", "shares_of_its_kinetic_energy": {"O#6": 0.4, "Si#2": 0.34, "O#7": 0.16}, "moves_for_a_longest_of_1": {"O#1": "0.07 -0.02 -0.03", "Si#2": "0.47 0.44 -0.26", "O#3": "0.14 -0.08 0.03", "O#4": "-0.11 -0.03 0.00", "O#5": "-0.11 -0.04 -0.07", "O#6": "-0.33 -0.55 0.76", "O#7": "-0.50 -0.35 -0.14", "O#8": "-0.11 0.10 -0.02"}, "changes_of_bonds_with_those_moves": {"Si#2–O#6": 1.59, "Si#2–O#7": -1.18, "Si#2–O#8": 0.19, "Si#2–O#3": 0.19, "O#3–O#5": -0.24, "O#3–Hf#9": -0.14, "O#1–O#4": 0.18}, "isotopes_in_r²SCAN": [{"change": "³⁰Si in place of ²⁸Si at Si#2", "wavenumber_cm⁻¹": 879, "shift_cm⁻¹": -9.7}, {"change": "¹⁸O in place of ¹⁶O at O#6", "wavenumber_cm⁻¹": 879, "shift_cm⁻¹": -9.9}], "by_method_cm⁻¹": {"r²SCAN": 889, "PBEsol": 859, "RPBE": 868}, "methods'_range_as_%_of_their_mean": 3.4}, {"r²SCAN_wavenumber_cm⁻¹": 868, "degeneracy": 1, "lies": "10% above the host's phonon bands", "shares_of_its_kinetic_energy": {"O#7": 0.3, "O#6": 0.23, "Si#2": 0.21, "O#4": 0.07, "O#1": 0.06, "O#8": 0.05, "O#5": 0.02}, "moves_for_a_longest_of_1": {"O#1": "-0.40 0.09 0.17", "Si#2": "-0.25 -0.21 -0.54", "O#3": "-0.02 -0.13 -0.18", "O#4": "0.49 0.04 0.04", "O#5": "0.17 0.05 0.19", "O#6": "-0.22 -0.50 0.68", "O#7": "0.80 0.55 0.27", "O#8": "-0.28 0.31 0.00"}, "changes_of_bonds_with_those_moves": {"Si#2–O#6": 1.1, "Si#2–O#7": 1.44, "O#1–Si#2": -0.7, "Si#2–O#8": 0.47, "O#3–O#5": 0.39, "O#3–Hf#9": -0.13, "O#1–O#4": -0.88, "O#1–Hf#11": 0.26}, "isotopes_in_r²SCAN": [{"change": "³⁰Si in place of ²⁸Si at Si#2", "wavenumber_cm⁻¹": 862, "shift_cm⁻¹": -5.9}, {"change": "¹⁸O in place of ¹⁶O at O#3 and O#1", "wavenumber_cm⁻¹": 864, "shift_cm⁻¹": -3.8}], "by_method_cm⁻¹": {"r²SCAN": 868, "HSE06": 893, "PBEsol": 842, "RPBE": 848}, "methods'_range_as_%_of_their_mean": 6.0}, {"r²SCAN_wavenumber_cm⁻¹": 836, "degeneracy": 1, "lies": "6% above the host's phonon bands", "motion": "It mainly stretches O#5–O#3.", "shares_of_its_kinetic_energy": {"O#5": 0.48, "O#3": 0.41, "O#7": 0.05}, "moves_for_a_longest_of_1": {"O#1": "-0.11 -0.06 0.03", "Si#2": "0.07 0.10 0.01", "O#3": "-0.67 0.16 -0.63", "O#4": "0.14 0.06 0.00", "O#5": "0.65 0.15 0.74", "O#6": "0.09 -0.01 -0.05", "O#7": "-0.23 -0.23 -0.06", "O#8": "0.08 -0.06 0.01"}, "changes_of_bonds_with_those_moves": {"Si#2–O#7": -0.44, "Si#2–O#8": -0.12, "Si#2–O#3": -0.44, "O#3–O#5": 1.9, "O#3–Hf#9": 0.4, "O#3–Hf#10": 0.35, "O#1–O#4": -0.26}, "isotopes_in_r²SCAN": [{"change": "¹⁸O in place of ¹⁶O at O#3 and O#1", "wavenumber_cm⁻¹": 816, "shift_cm⁻¹": -19.7}, {"change": "¹⁸O in place of ¹⁶O at O#5", "wavenumber_cm⁻¹": 814, "shift_cm⁻¹": -22.3}]}], "light_atoms_in_r²SCAN": [{"atom": "Si#2", "neighbours_Å": {"O#6": 1.656, "O#7": 1.662, "O#1": 1.704, "O#8": 1.723, "O#3": 1.904}, "principal_axes": [{"axis": "0.60 0.64 0.48", "force_constant_eV/Å²": 44.9, "own_wavenumber_cm⁻¹": 661, "quartiles_cm⁻¹": [420, 570, 870]}, {"axis": "-0.43 -0.24 0.87", "force_constant_eV/Å²": 38.7, "own_wavenumber_cm⁻¹": 613, "quartiles_cm⁻¹": [320, 520, 870]}, {"axis": "-0.67 0.73 -0.13", "force_constant_eV/Å²": 25.1, "own_wavenumber_cm⁻¹": 494, "quartiles_cm⁻¹": [320, 400, 660]}]}, {"atom": "O#3", "neighbours_Å": {"O#5": 1.485, "Si#2": 1.904, "Hf#9": 2.166, "Hf#10": 2.37}, "principal_axes": [{"axis": "0.82 -0.51 0.24", "force_constant_eV/Å²": 24.9, "own_wavenumber_cm⁻¹": 650, "quartiles_cm⁻¹": [440, 630, 840]}, {"axis": "0.03 0.46 0.89", "force_constant_eV/Å²": 20.5, "own_wavenumber_cm⁻¹": 590, "quartiles_cm⁻¹": [390, 550, 750]}, {"axis": "0.57 0.72 -0.39", "force_constant_eV/Å²": 8.64, "own_wavenumber_cm⁻¹": 383, "quartiles_cm⁻¹": [280, 320, 440]}]}, {"atom": "O#1", "neighbours_Å": {"O#4": 1.462, "Si#2": 1.704, "Hf#11": 2.876}, "principal_axes": [{"axis": "-0.82 -0.19 -0.54", "force_constant_eV/Å²": 33.8, "own_wavenumber_cm⁻¹": 758, "quartiles_cm⁻¹": [430, 950, 950]}, {"axis": "-0.57 0.42 0.71", "force_constant_eV/Å²": 18.6, "own_wavenumber_cm⁻¹": 563, "quartiles_cm⁻¹": [300, 510, 740]}, {"axis": "-0.09 -0.89 0.45", "force_constant_eV/Å²": 5.6, "own_wavenumber_cm⁻¹": 309, "quartiles_cm⁻¹": [210, 260, 380]}]}], "bonds_by_method_Å": {"mean from Si#2 to O#6, O#7 and O#1": {"r²SCAN": 1.674, "HSE06": 1.67, "PBEsol": 1.686, "RPBE": 1.685}, "O#3–O#5": {"r²SCAN": 1.485, "HSE06": 1.444, "PBEsol": 1.484, "RPBE": 1.51}, "O#1–O#4": {"r²SCAN": 1.462, "HSE06": 1.429, "PBEsol": 1.455, "RPBE": 1.473}}, "host_crystal": {"primitive_cell_Å": ["0.0000 5.0301 0.0000", "0.0000 0.0000 5.0588", "5.2461 0.0000 0.0000"], "supercell_matrices": {"96 sites": [[0, 0, 2], [1, 2, 0], [-2, 0, 1]]}}, "run_times": ["r²SCAN relaxation, force constants and local modes, in VASP, in the small cell (97 atoms): 7,066 s on 32 vCPUs (AMD EPYC).", "HSE06 relaxation and displacements, in VASP, in the small cell (97 atoms): 9,628 s on 32 vCPUs (AMD EPYC).", "PBEsol relaxation and displacements, in VASP, in the small cell (97 atoms): 2,996 s on 16 vCPUs (Intel Xeon).", "RPBE relaxation and displacements, in VASP, in the small cell (97 atoms): 1,919 s on 16 vCPUs (AMD EPYC).", "r²SCAN single point at another spin, in VASP, in the small cell (97 atoms): 492 s on 32 vCPUs (AMD EPYC)."]}